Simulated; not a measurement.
{"material": "Pm-3n Nb₃Te(110) on P-4m2 Si₃Ge(112) [diamond structure (110)]", "family": "metals on semiconductors and insulators", "design": {"substrate": "Si3Ge", "film": "Nb3Te", "fit": 1}, "method": "One abrupt interface between two stoichiometric slabs in vacuum, at 0 K, with the film strained to the substrate. Indices are on the axes of each space group's standard setting. Each crystal was relaxed beforehand in r²SCAN+rVV10 in VASP. The learned potential PET-MAD ranked its faces and endings, and with D3 chose the arrangement, and but for magnetic metals and some other magnets set the film's thinning and inner displacements and each slab's far face, which DFT holds as they are. r²SCAN+rVV10 in our DFT code (PAW, 480 eV, dipole correction) relaxed up to 6 Å on each side of the interface, and the same atoms of each slab alone, for up to three pairs of endings. The values are those of the pair with the highest work of separation less the cost of its two cuts, which is the potential's less what the bare slabs gain in DFT. Band edges are those of the unstrained bulk crystals in HSE06, plus any spin–orbit shift from r²SCAN in VASP, lined up by the atoms' potentials in each slab's middle, and followed to the interface along any field there.", "check_against_measurements": {"summary": "The barriers were compared with published measurements on 249 pairs, whatever face was measured and with a pair's two barriers related by its measured gap, and were 0.45 eV off for electrons and 0.53 for holes (root mean square), with the largest misses on wide gaps. Their differences between two substrates under one metal beat predicting none, though for electrons only narrowly without the gaps of over 5 eV, but those between two metals on one substrate didn't: they were 0.44 eV off against 0.38, though 70% of those measured at 0.2 eV or more had the right sign. The works were compared with those of 62 pairs, mostly from liquid drops on ceramics or glass and then raised by 28% (the median by which the solid metals' calculated surface energies exceed their liquids' measured surface tensions), and were 0.76 J/m² too high on average, most of all on nitrides, SiC and diamond, and their differences were worse than predicting none (1.04 against 0.54 J/m²). The dipole is unchecked. Where two metals' barriers were calculated to differ by 0.65 eV or more, the measured difference was typically a third of that, so a ranking of metals is the calculation's, and may not hold in real contacts. The 25 electron barriers that were calculated at 0.6 eV or less, with 1.5 eV or more for holes, were 0.5 eV too low on average. About a fifth of the library was added after this comparison: most of its magnets, ordered alloys and semimetals, every crystal of over 24 atoms, and those with Pr, Nd or a noble gas. Eleven electron barriers with those metals, seven of them Cr's, were then 0.77 eV off, or 0.43 without Cr on BN, which was 2.2 eV too low. Three more were stopped unfinished.", "properties": {"electron barrier": {"bar": "missed, with an error in a change of substrate of 0.63 eV, against a bar of 0.40 and 1.31 for predicting no change", "least_change_taken_as_resolved": "0.65 eV"}, "hole barrier": {"bar": "missed, with an error in a change of substrate of 0.80 eV, against a bar of 0.40 and 1.71 for predicting no change", "least_change_taken_as_resolved": "0.8 eV"}}, "failed": {"a barrier's change between two metals on one substrate": "an error of 0.44 eV, against a bar of 0.40 and 0.38 for predicting no change", "work of separation": "an error in a change of 1.04 J/m², against a bar of 0.45 and 0.54 for predicting no change"}}, "known_limit": "Against measurements of liquid metals on crystals with a gap, this method's works of separation did worse than predicting no change. They are those of ideal, clean faces, and can be many times the measured ones, above all on diamond, SiC and nitrides.", "warnings": ["Si₃Ge is a small ordered cell, which stands for a crystal whose mixed atoms are usually disordered. Its gap and band edges may differ from a random one's by a few tenths of an eV.", "Nothing tests how far the two crystals would react in time, or whether this interface could be grown. Other faces, endings or oxygen contents can give very different values."], "caution": "Some of these results are doubtful; see the notes after them.", "substrate": {"formula": "Si3Ge", "space_group": "P-4m2", "lattice_lengths_A": [3.868, 3.868, 5.496], "face": "(112)", "cells_in_the_ending": 1, "outer_planes_before_relaxing": "Si₃Ge, Si₃Ge at 2.0 Å", "on_the_relaxed_bare_face": "each element's outermost atom lies at a depth of 0.0 Å for Ge and 0.3 Å for Si", "hse06_gap_eV": 0.82, "r2scan_rvv10_gap_without_spin_orbit_coupling_eV": 0.47, "spin_orbit_coupling_included": true, "bare_ionisation_energy_eV": 5.25, "bare_electron_affinity_eV": 4.43}, "film": {"formula": "Nb3Te", "space_group": "Pm-3n", "lattice_lengths_A": [5.254, 5.254, 5.254], "face": "(110)", "cells_in_the_ending": 1, "outer_planes_before_relaxing": "Nb₂, Nb₂ at 0.9 Å, Nb₂ at 1.9 Å, Te₂ at 2.8 Å", "on_the_relaxed_bare_face": "each element's outermost atom lies at a depth of 0.0 Å for Nb and 2.6 Å for Te", "note": "The lattice lengths are the unstrained crystal's, and the bare levels the strained film's.", "bare_work_function_eV": 3.55}, "fit": "1 cell of Nb₃Te(110) on 1 of Si₃Ge(112), with [001] along [1-10], in 42.4 Å² and 84 atoms; the film is strained by +4.4% and +4.1% in the plane and −2.7% along its normal", "values": {"electron_barrier_eV": 0.71, "hole_barrier_eV": 0.12, "work_of_separation_J_per_m2": 4.6, "shortest_distance_across_A": 2.54, "interface_dipole_eV": -1.58}, "standard_errors": {"electron_barrier_eV": 0.2, "hole_barrier_eV": 0.2, "interface_dipole_eV": 0.2}, "definitions": {"electron_barrier_eV": "The substrate's conduction edge less the Fermi level.", "hole_barrier_eV": "The Fermi level less the substrate's valence edge.", "work_of_separation_J_per_m2": "The energy to part the interface into two relaxed slabs, with the film still strained.", "shortest_distance_across_A": "The shortest distance between an atom of the substrate and one of the film.", "interface_dipole_eV": "How far joining raises the film's levels against the substrate's, from where a common vacuum level puts them.", "standard_errors": "Rough allowances for tied endings, a field in a slab, charge in r²SCAN's bands or a semimetal's gap on the k-mesh. They aren't statistical, and leave out the method's own error."}, "search": ["the learned potential PET-MAD, with D3's dispersion, relaxed 32 placings of 3 pairs of endings, and has a work of separation of 4.80 J/m² for this one", "Si₃Ge ends, before relaxing and in one cell of its face, in Si₃Ge, Si₃Ge at 2.0 Å", "Nb₃Te ends, before relaxing and in one cell of its face, in Nb₂, Nb₂ at 0.9 Å, Nb₂ at 1.9 Å, Te₂ at 2.8 Å", "Si₃Ge's indices are on its ordered cell's axes, and its (112) is the (110) face of its parent diamond structure", "the far face of Si₃Ge, away from the interface, is capped with hydrogen, which the count of atoms includes"], "other_endings": [], "bonding": "shortest distance across 2.54 Å (Nb–Si, the film's atom first); contacts within 1.17 times their covalent radii and 0.7 Å of both atoms' shortest: Nb–Si 30.6 per nm² at 2.54–2.94 Å, Nb–Ge 16.5 per nm² at 2.62–2.99 Å", "structure": {"cell_A": [[5.47, 0.0, 0.0], [0.0, 7.754, 0.0], [0.0, 0.0, 50.4]], "symbols": "Si Ge Si Si Si Ge Si Si Si Ge Si Si Si Ge Si Si Si Ge Si Si Si Ge Si Si Si Ge Si Si Si Ge Si Si Si Ge Si Si Si Ge Si Si Si Ge Si Si Si Ge Si Si H H H H Te Te Nb Nb Nb Nb Nb Nb Te Te Nb Nb Nb Nb Nb Nb Te Te Nb Nb Nb Nb Nb Nb Te Te Nb Nb Nb Nb Nb Nb", "substrate_atoms": 52, "positions_from_the_learned_potential_A": [[1.41, 3.8, 7.94], [2.72, 5.78, 7.96], [2.72, 1.87, 7.98], [1.35, 7.72, 7.98], [4.11, 1.85, 9.87], [0.01, 3.82, 9.87], [5.47, 7.69, 9.89], [4.1, 5.77, 9.9], [1.37, 7.66, 11.8], [2.73, 1.87, 11.82], [2.74, 5.75, 11.82], [1.37, 3.84, 11.84], [4.1, 5.72, 13.73], [0.0, 7.68, 13.75], [0.0, 3.8, 13.75], [4.1, 1.89, 13.77], [1.37, 3.79, 15.67], [2.74, 5.75, 15.69], [2.74, 1.88, 15.69], [1.37, 7.71, 15.71], [4.1, 1.86, 17.61], [0.0, 3.82, 17.63], [0.0, 7.7, 17.63], [4.1, 5.78, 17.65], [1.37, 7.69, 19.55], [2.74, 1.89, 19.57], [2.74, 5.77, 19.57], [1.37, 3.85, 19.59], [4.1, 5.76, 21.49], [0.0, 7.72, 21.51], [0.0, 3.84, 21.51], [4.1, 1.92, 21.53], [1.37, 3.83, 23.43], [2.74, 5.79, 23.45], [2.74, 1.91, 23.45], [1.37, 7.75, 23.47], [4.07, 1.91, 25.4], [0.07, 3.82, 25.47], [5.4, 7.75, 25.31], [4.18, 5.78, 25.31], [1.26, 7.68, 27.19], [2.84, 1.84, 27.47], [2.78, 5.81, 27.12], [1.39, 3.88, 27.55], [3.66, 6.99, 28.93], [0.71, 0.92, 29.5], [0.48, 6.04, 28.86], [3.43, 4.45, 29.69], [0.53, 3.8, 6.74], [3.62, 5.8, 6.72], [3.58, 1.84, 6.75], [0.48, 7.72, 6.76], [3.47, 4.59, 43.67], [0.73, 0.68, 43.68], [0.74, 5.46, 42.77], [3.46, 7.58, 42.77], [4.84, 2.64, 41.85], [2.1, 2.64, 41.85], [0.73, 7.39, 41.01], [3.47, 5.64, 41.01], [3.47, 0.7, 40.09], [0.73, 4.57, 40.09], [0.73, 1.69, 39.25], [3.47, 3.58, 39.25], [4.84, 6.51, 38.3], [2.1, 6.51, 38.3], [0.73, 3.59, 37.38], [3.47, 1.68, 37.37], [3.47, 4.57, 36.49], [0.73, 0.7, 36.49], [0.73, 5.56, 35.61], [3.47, 7.47, 35.61], [4.84, 2.63, 34.7], [2.1, 2.63, 34.71], [0.73, 7.48, 33.77], [3.47, 5.56, 33.78], [3.45, 0.69, 32.86], [0.76, 4.57, 32.89], [0.74, 1.74, 32.02], [3.48, 3.54, 32.05], [4.83, 6.48, 31.17], [2.09, 6.5, 31.05], [0.66, 3.78, 30.1], [3.52, 1.61, 30.07]], "relaxed_positions_A": [[1.41, 3.8, 7.94], [2.72, 5.78, 7.96], [2.72, 1.87, 7.98], [1.35, 7.72, 7.98], [4.11, 1.85, 9.87], [0.01, 3.82, 9.87], [5.47, 7.69, 9.89], [4.1, 5.77, 9.9], [1.37, 7.66, 11.8], [2.73, 1.87, 11.82], [2.74, 5.75, 11.82], [1.37, 3.84, 11.84], [4.1, 5.72, 13.73], [0.0, 7.68, 13.75], [0.0, 3.8, 13.75], [4.1, 1.89, 13.77], [1.37, 3.79, 15.67], [2.74, 5.75, 15.69], [2.74, 1.88, 15.69], [1.37, 7.71, 15.71], [4.1, 1.86, 17.61], [0.0, 3.82, 17.63], [0.0, 7.7, 17.63], [4.1, 5.78, 17.65], [1.37, 7.69, 19.55], [2.74, 1.89, 19.57], [2.74, 5.77, 19.57], [1.37, 3.85, 19.59], [4.1, 5.76, 21.49], [0.0, 7.72, 21.51], [0.0, 3.84, 21.51], [4.1, 1.92, 21.53], [1.37, 3.83, 23.43], [2.74, 5.79, 23.45], [2.74, 1.91, 23.45], [1.37, 7.75, 23.47], [4.08, 1.89, 25.4], [0.06, 3.81, 25.47], [5.42, 7.73, 25.32], [4.17, 5.77, 25.32], [1.25, 7.66, 27.24], [2.83, 1.84, 27.48], [2.79, 5.76, 27.17], [1.38, 3.83, 27.53], [3.7, 7.05, 28.95], [0.67, 0.94, 29.62], [0.4, 6.07, 28.9], [3.51, 4.52, 29.72], [0.53, 3.8, 6.74], [3.62, 5.8, 6.72], [3.58, 1.84, 6.75], [0.48, 7.72, 6.76], [3.47, 4.66, 43.73], [0.73, 0.74, 43.74], [0.74, 5.52, 42.83], [3.47, 7.64, 42.83], [4.84, 2.7, 41.91], [2.11, 2.7, 41.91], [0.74, 7.45, 41.07], [3.47, 5.71, 41.06], [3.47, 0.77, 40.15], [0.74, 4.63, 40.15], [0.74, 1.75, 39.31], [3.47, 3.64, 39.31], [4.84, 6.58, 38.36], [2.1, 6.58, 38.36], [0.74, 3.65, 37.43], [3.47, 1.75, 37.43], [3.47, 4.64, 36.55], [0.74, 0.76, 36.55], [0.73, 5.62, 35.67], [3.47, 7.53, 35.67], [4.84, 2.7, 34.75], [2.1, 2.69, 34.78], [0.74, 7.53, 33.81], [3.46, 5.64, 33.81], [3.45, 0.78, 32.92], [0.76, 4.62, 32.94], [0.74, 1.8, 32.09], [3.48, 3.6, 32.09], [4.82, 6.56, 31.25], [2.09, 6.57, 31.08], [0.7, 3.86, 30.11], [3.5, 1.6, 30.1]], "largest_force_eV_per_A": 0.077}, "notes_on_the_results": {"warnings": ["Alone, the slab of Si₃Ge has states deep in its gap, as a face that isn't fully reconstructed does. Its bare levels, the dipole and the work may therefore be far from a real surface's, and so may the line-up where the crystals hardly bond.", "The Fermi level has reached r²SCAN's own valence band, whose carriers hold it back, so the barriers are less sure. The edges are read just behind the relaxed atoms.", "The joined cell has rearranged, moving an atom of Si in Si₃Ge by 2.7 Å, and another search could end elsewhere."]}, "run_times": ["structure search with the learned potential PET-MAD and D3 (84 atoms): 265 s on 16 vCPUs (AMD EPYC).", "r²SCAN+rVV10 potentials and edges of a bulk crystal in our DFT code (4 atoms): 4 s on 16 vCPUs (AMD EPYC).", "HSE06 band edges of a bulk crystal in our DFT code (4 atoms): 7 s on 16 vCPUs (AMD EPYC).", "r²SCAN+rVV10 relaxation of a slab in our DFT code, 3 runs (32 to 84 atoms): 60 to 163 s each on 16 vCPUs (Intel Xeon).", "r²SCAN+rVV10 single point of a slab in our DFT code, 3 runs (32 to 84 atoms): 25 to 117 s each on 16 vCPUs (Intel Xeon)."]}